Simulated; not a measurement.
{"film": "amorphous Ga–Zn oxide (Ga:Zn = 1:5)", "defect": "one F in place of an O", "series": "F atoms in place of O in amorphous Ga–Zn oxide (Ga:Zn = 1:5), from site to site", "method": "Plane-wave PAW DFT in our DFT code, at the one k-point (¼, ¼, ¼) and at the film's own fixed lattice. r²SCAN found the structures, with the middle of a smooth cutoff at 330 eV in the searches and then at 540 eV. HSE06, DD-PBE0 and HISS are single points at those structures, at 510 eV. DD-PBE0 has 1/ε∞ = 0.288 of exact exchange, by the film's calculated ε∞, and HISS is a double range-separated hybrid. An even number of electrons was relaxed without spin, and then tested for a lower magnetic state in r²SCAN, but not in the hybrids. \"HSE06, relaxed\" is no single point, but has each structure converged again in HSE06. At each charge DFT relaxed starting structures about the site. Where a first round of those gave a form of the wanted sort, with an even number of electrons, a learned potential proposed more. The lowest form of that sort was taken, which needn't be the lowest in the cell. Where hops were searched, it then settled, step by step, into any lower minimum that it reaches with its charge kept, either over less than 0.2 eV or, if that minimum is no hop away, by a way no higher than its lowest hop. The film wasn't annealed about it. At +1 it's the ion F⁻ at the chosen O's site, or within 2.5 Å of it. At −1, r²SCAN searched for a form that traps two further electrons on metals, of which one lies within 4.2 Å of that site or of the ion. Where there is none, or the level (+1/−1) lies over the conduction edge, it's a shallow donor as far as this search shows, and any such trap is at most metastable. Its starts had the ion at or beside its site, so that form and level are for an ion that has had no time to diffuse away. Parting into a neutral vacancy and a distant ion is often lower, and is estimated apart, where both were calculated. That adds the vacancy's formation energy to that of the added ion that is its cell's lowest in r²SCAN, with no interaction or barrier. Charge 0 wasn't searched, since all three traps of one electron that we tested gave it to the band in a larger cell. A hop moves the defect by over 1.5 Å, or changes which anions are bonded to each other. It keeps its charge all the way, and in r²SCAN has a barrier back of at least 0.15 eV. Ways on which the charge leaves for a band weren't aimed at, and don't count. A move of under 2.5 Å counts only if the ion both loses a metal and gains one. Changing places with an O was hardly searched. A hop may only cross the void that it's in, and leaving that can take several times as much, so the lowest doesn't show how mobile it is. Its hops were aimed at places between the film's atoms. Most leave its own site vacant, though an O may move in. Those by way of a second vacancy, which may be far lower, weren't searched. A hop's barrier is r²SCAN's highest saddle over the start, with no zero-point energy or correction for images. Where it has several, those within 0.1 eV of that one were tested too, and some lower ones, as where its prefactor is large. Its rate adds the waiting time over any of them that lengthens the wait by a quarter or more in some method. An untested one may still be the slowest. A rate is along that one way, and counts no time in any minimum but the start. A hop's end may fall further. A single hop may be undone, so these aren't the activation energies of diffusion. Climbing-image nudged elastic bands (NEBs) ran towards the likeliest neighbouring minima. A saddle was sought at each hump, and any that converged was relaxed down both sides, until saddles, or NEBs with no hump, joined the two ends, or a few rounds had run. The lowest hops found are given, with each sort of end in turn. Rates are from harmonic transition-state theory with quantum modes and no thermal expansion, times Skodje and Truhlar's tunnelling factor for a parabolic barrier. A prefactor is one saddle's rate divided by exp(−barrier/kT), so it includes the zero-point energy, which the barrier leaves out. Every method's rate has r²SCAN's prefactor, in which any other mode within 15 cm⁻¹ of zero counts as 15. The modes are the whole cell's, at the lower cutoff. Structures and charges are r²SCAN's. A way that was still unjoined after a few rounds of NEBs was dropped, unless those put it under every joined hop, in which case more were run. In, Ga and Zn count as bonded to O, F or N within 2.65, 2.35 and 2.5 Å, and to Cl within 0.35 more. Two anions are bonded within 2.1 Å, or 2.3 with Cl. A metal's count of O leaves out an added O₂. Its bond to O is broken or made if it passes that length by 0.15 Å on both sides.", "film's_making": "The film is modelled by 7 cubic, periodic and stoichiometric cells of 150 atoms, with no surface and no hydrogen of their own. A learned potential cooled each from a melt, at 30 K/ps from 1,900 to 700 K, at no pressure. Most compositions were cooled more slowly, but those like this one then tend to crystallise. 1 more of this film's cells was dropped for beginning to crystallise. r²SCAN relaxed the cells to zero pressure, though a cube keeps a shear stress of about 1 GPa, and aged them: it put a vacancy (neutral, and +2) or a proton at each O, or a hydride beside each metal atom, relaxed, undid that and relaxed again, and kept any form that was over 0.04 eV lower with no O–O or metal–metal bond. A wider search can still find lower ones. A sputtered or ALD film isn't made so, and its structure may differ.", "known_errors": "At 14 sites of seven such defects in two compositions, r²SCAN's search was repeated with about twice the starts and paths. Two, of F and Cl in an O's place, found lower starts and hadn't ended. Of the others' 14 lowest barriers, eight stayed within 0.05 eV, and six fell, by 3 to 23%, so a lower hop is often missed. Converged again in cells four times as large, in r²SCAN at the lower cutoff, 13 barriers moved by 0.06 eV (root mean square; 4% of their mean), and one of them by about 20%. Another, which moves 26 atoms, didn't converge there. At the same structures, 94 r²SCAN barriers, none of them O₂'s, differed in VASP by 0.05 eV (root mean square; 4% of their mean), and the oxide ion's by 9%. Against the RPA at the same structures, 131 barriers of F, Cl, N₂ and the oxide ion differed by 8% in r²SCAN, 4% in HSE06, 5% in DD-PBE0 and 14% in HISS (root mean squares, over their mean of 1.3 eV). These defects' prefactors weren't tested, and nor was the harmonic approximation.", "lab_check": "We know of no measured barrier or rate that is surely this defect's, so these values are unchecked.", "cell": {"atoms": "Ga12 Zn60 O78", "side_Å": 12.43, "film's_density_g/cm³": 5.27}, "site": "cell 2, site 142 (Zn4), an O that was chosen at random, apart from its cell's others", "charges": [{"charge": "+1", "start": {"it_is": "a fluoride ion", "its_anions": [{"atom": "F", "its_metals_(and_how_many_O_each_has)": "Zn at 2.05 Å (3 O), Zn at 2.06 Å (3 O), Zn at 2.06 Å (3 O)", "Bader_charge_e": -0.79}]}, "search": "18 relaxations at neighbouring places, 12 NEBs and 11 saddles, some of which may be the same", "hops": [{"hop": "F moves to another place", "its_move_Å": 2.41, "its_metals": {"kept": "Zn", "lost": "Zn2", "gained": "Zn2"}, "from_its_site_at_the_start_and_the_end_Å": [0.2, 2.6], "an_O_ends_within_1_Å_of_where_it_was": true, "saddles_on_the_way": 2, "film's_change": {"furthest_move": "O by 3.12 Å", "move_over_0.5_Å": "6 O, 1 F and 6 Zn", "bonds_broken": "10 Zn–O", "bonds_made": "8 Zn–O"}, "saddle": {"its_unstable_mode_moves_most": "O", "its_anions": [{"atom": "F", "its_metals_(and_how_many_O_each_has)": "Zn at 2.14 Å (4 O), Zn at 2.15 Å (3 O), Zn at 2.23 Å (4 O)", "Bader_charge_e": -0.81}], "moving_O's_metals": "Zn at 1.83 Å (3 O), Zn at 1.92 Å (4 O), Zn at 2.02 Å (4 O)", "atoms_within_3.5_Å_of_the_moving_O_xyz": "O 0.00 0.00 0.00; Zn -0.87 1.59 -0.25; Zn -0.71 -1.77 -0.27; Zn 0.72 -0.62 1.78; Zn 0.42 -0.59 -2.56; O 0.93 -2.43 0.60; F -0.28 1.09 2.59; O -1.01 -1.86 -2.23; O -2.20 1.42 -1.70; O 2.04 -1.44 -2.02; O -0.68 3.26 0.56; O 3.36 0.82 -0.03; Zn -2.82 0.41 2.00; O -2.29 -2.60 0.41", "imaginary_wavenumber_cm⁻¹": 80}, "end": {"it_is": "a fluoride ion", "its_anions": [{"atom": "F", "its_metals_(and_how_many_O_each_has)": "Zn at 2.07 Å (4 O), Zn at 2.09 Å (3 O), Zn at 2.11 Å (4 O)", "Bader_charge_e": -0.8}]}, "end_over_the_start_eV": {"r²SCAN": 0.32, "HSE06": 0.39, "DD-PBE0": 0.41, "HISS": 0.44, "HSE06, relaxed": 0.39}, "barrier_eV": {"r²SCAN": 1.41, "HSE06": 1.52, "DD-PBE0": 1.56, "HISS": 1.66, "HSE06, relaxed": 1.52}, "barrier's_range_across_methods": {"eV": 0.25, "percent_of_their_mean": 17}, "zero-point_change_eV": -0.03, "rates": {"100 °C": {"prefactor_THz": 84.0, "log10_of_the_rate_per_second": {"r²SCAN": -5.1, "HSE06": -6.6, "DD-PBE0": -7.2, "HISS": -8.5, "HSE06, relaxed": -6.6}, "range_in_decades": 3.4}, "250 °C": {"prefactor_THz": 84.0, "log10_of_the_rate_per_second": {"r²SCAN": 0.4, "HSE06": -0.7, "DD-PBE0": -1.1, "HISS": -2.1, "HSE06, relaxed": -0.7}, "range_in_decades": 2.4}, "400 °C": {"prefactor_THz": 84.0, "log10_of_the_rate_per_second": {"r²SCAN": 3.4, "HSE06": 2.5, "DD-PBE0": 2.2, "HISS": 1.5, "HSE06, relaxed": 2.5}, "range_in_decades": 1.9}}, "notes": ["Much of the cell rearranges on the way, so its barrier and prefactor may depend strongly on the cell's size."]}], "barriers_of_the_other_hops_that_were_found,_in_r²SCAN_at_the_lower_cutoff_eV": [2.57, 2.72, 3.11, 3.13], "notes": ["r²SCAN's search also met a minimum 0.78 eV under the start, with the defect 3.3 Å away and 4 of the atoms moved by over 0.5 Å."]}], "note_on_the_runs": "A run of rough relaxations has up to four, with the time of all and the steps of the longest.", "run_times": ["rough r²SCAN relaxations of a search, in our DFT code, 5 runs (150 atoms): 245 to 973 s each on 4 vCPUs (AMD EPYC, AMD EPYC 9755, Intel Xeon).", "rough r²SCAN bands, with their saddles and descents, in our DFT code, 12 runs (150 atoms): 205 to 5,010 s each on 4 vCPUs (AMD EPYC, AMD EPYC 9755, Intel Xeon).", "r²SCAN saddle search and single point, in our DFT code (150 atoms): 240 s on 8 vCPUs (AMD EPYC 9755).", "single points in HSE06, DD-PBE0, HISS, with the search for lower states, in our DFT code, 2 runs (150 atoms): 36 to 41 s each on one H100.", "HSE06 saddle search and single point, in our DFT code (150 atoms): 21 s on one H100.", "r²SCAN relaxation and single point, in our DFT code (150 atoms): 245 s on 8 vCPUs (AMD EPYC 9755).", "HSE06 relaxation and single point, in our DFT code (150 atoms): 19 s on one H100.", "the whole cell's rough r²SCAN force constants, by finite differences, in our DFT code, 2 runs (150 atoms): 149 to 174 s each on one H100."]}